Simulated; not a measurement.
{"formula": "ZnMoPoO6", "space_group": "P2_12_12", "property": "effective masses", "method": {"name": "r²SCAN+rVV10 without spin–orbit coupling or phonons, as the bare bands' conductivity masses, averaged over each edge's carriers at 300 K", "program": "The DFT code and BoltzTraP2 26.3.1"}, "notes": ["The layers lie in the ab plane.", "A carrier's mass is the harmonic mean over directions.", "The distance to the next band is the least at one k-point, among the states within 0.1 eV of the edge.", "Spin–orbit coupling on its heavy atoms can change the masses markedly.", "Coordinates of k are in the reciprocal axes of the conventional cell.", "The remaining notes are on the crystal's structure and ground state.", "Nearly all the compounds of Po from which the hull is built are copies of like elements' compounds, so a missing competing phase is likelier than usual.", "In a wide-gap oxide of Ti, V, Nb, Ta, Mo or W, the gap in r²SCAN+rVV10 is typically 0 to 15% below the measured edge of absorption, by our tests.", "With spin–orbit coupling a gap in r²SCAN+rVV10 is usually too narrow, so it needn't be nearer the real one than the gap without."], "caution": "Some of these results are doubtful; see the notes after them.", "structure": {"cell": {"a": 5.074, "b": 5.326, "c": 8.655}, "sites": [["Zn", "2a", 0, 0, 0.0205], ["Mo", "2b", 0, 0.5, 0.6909], ["Po", "2b", 0, 0.5, 0.2635], ["O", "4c", 0.1491, 0.2874, 0.5678], ["O", "4c", 0.2344, 0.6825, 0.1109], ["O", "4c", 0.2378, 0.1696, 0.2081]], "relaxed_in": "r²SCAN+rVV10", "starting_structure": "a guess, made by putting other elements into another crystal's structure, with its cell estimated from like compounds, by learned potentials and a fit to DFT's volumes"}, "values": {"electron_mass_mₑ": 1.5, "electron_masses_by_direction_mₑ": {"along a": 0.97, "along b": 1.2, "along c": 6.2}, "electron_mass_within_layers_mₑ": 1.1, "electron_density_of_states_mass_mₑ": 2.7, "effective_density_of_conduction_states_at_300_K_per_cm3": 1.1e+20, "conduction_bottom_at": "near k = (0.47, 0, 0.5)", "distance_to_the_next_conduction_band_eV": 0.0, "hole_mass_mₑ": 3.2, "hole_masses_by_direction_mₑ": {"along b": 2.6, "along c": 3.2, "along a": 4.2}, "hole_mass_within_layers_mₑ": 3.2, "hole_density_of_states_mass_mₑ": 8.4, "effective_density_of_valence_states_at_300_K_per_cm3": 6.1e+20, "valence_top_at": "near k = (0.15, 0.01, 0.5)", "distance_to_the_next_valence_band_eV": 0.0}, "ground_state": {"method": "r²SCAN+rVV10", "program": "dft", "energy_above_hull_meV_per_atom": 32, "magnetic_order": "none"}, "notes_on_the_results": {"notes": ["HSE06 puts the valence top at zone-boundary point k = (0, 0, 0.5), so the holes' masses may differ from these."], "on_the_method": {"known_error": "We have no test on bands as narrow as its holes', whose masses depend strongly on the functional, and whose real carriers often hop as small polarons, while in our tests the electrons' masses of 12 semiconductors were 8% off HSE06's."}}, "run_times": {"this_property": ["r²SCAN+rVV10 single point with band energies, 6 runs (18 atoms, 36 k-points): from 20 s (bands at 50 k-points) to 87 s (bands at 320 k-points) on 16 vCPUs, summing to 5.4 min.", "r²SCAN+rVV10 single point with band energies (18 atoms, 36 k-points, bands at 2 k-points): 47 s on 4 vCPUs (Intel Xeon).", "BoltzTraP2, band interpolation and Boltzmann transport (18 atoms, 7 bands, 669 irreducible k-points): 17 s on 4 vCPUs (Intel Xeon).", "Together these used 91 vCPU-minutes."]}}